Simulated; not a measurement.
{"formula": "V2Mn12P7", "space_group": "P-6", "property": "Bader charges", "method": {"name": "r²SCAN, with Bader's analysis of the density", "program": "our DFT code", "known_error": "In our tests on over 100 crystals, our DFT code's and VASP's mean charges of an element differed by 0.01 e in the median, and by about 0.3 e at most, in perchlorates, where our DFT code's match a calculation with all the electrons."}, "notes": ["Sites are numbered by element in the order of the structure's list, and are given only where an element's atoms differ by 0.05 e or more.", "A Bader charge is not an oxidation state: in a salt it's usually smaller, and in an alloy it also counts how the atoms share the space.", "Our own script averages the atoms' charges, and gives any maximum of the density on a bond between two like atoms of a non-metal or metalloid to those atoms.", "Electrons between the atoms, as in an electride, count as an atom's unless the density has a maximum there.", "The remaining notes are on the crystal's structure and ground state.", "r²SCAN can give a metal moments that are too large, or that the real one lacks, and can choose the wrong order.", "r²SCAN's large moments on Mn made several metals' volumes over 5% too large in our tests."], "structure": {"cell": {"a": 9.23, "c": 3.568}, "sites": [["V", "1a", 0, 0, 0], ["V", "1d", "1/3", "2/3", 0.5], ["Mn", "3j", 0.0968, 0.382, 0], ["Mn", "3j", 0.382, 0.2215, 0], ["Mn", "3k", 0.0597, 0.7683, 0.5], ["Mn", "3k", 0.5377, 0.1094, 0.5], ["P", "1e", "2/3", "1/3", 0], ["P", "3j", 0.0971, 0.6238, 0], ["P", "3k", 0.2407, 0.046, 0.5]], "relaxed_in": "r²SCAN", "starting_structure": "a guess, made by putting other elements into a known structure and scaling its cell"}, "values": {"mean_charges_e": {"V": 1.17, "Mn": 0.54, "P": -1.27}, "charges_of_unlike_sites_e": {"Mn1": 0.49, "Mn2": 0.44, "Mn3": 0.43, "Mn4": 0.82}, "mean_basin_volumes_Å3": {"V": 11.2, "Mn": 10.5, "P": 16.4}}, "ground_state": {"method": "r²SCAN", "program": "our DFT code", "energy_above_hull_meV_per_atom": 77, "magnetic_order": "ferrimagnetic"}, "run_times": {"this_property": ["Our DFT code, r²SCAN single point with Bader charges (21 atoms, 504 k-points, spin-polarised): 3.0 min on 16 vCPUs (Intel Xeon)."]}}